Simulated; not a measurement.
{"formula": "Pt6Cu5Sn", "space_group": "Cmmm", "property": "Bader charges", "method": {"name": "r²SCAN, with Bader's analysis of the density", "program": "our DFT code", "known_error": "In our tests on over 100 crystals, our DFT code's and VASP's mean charges of an element differed by 0.01 e in the median, and by about 0.3 e at most, in perchlorates, where our DFT code's match a calculation with all the electrons."}, "notes": ["Sites are numbered by element in the order of the structure's list, and are given only where an element's atoms differ by 0.05 e or more.", "A Bader charge is not an oxidation state: in a salt it's usually smaller, and in an alloy it also counts how the atoms share the space.", "Our own script averages the atoms' charges, and gives any maximum of the density on a bond between two like atoms of a non-metal or metalloid to those atoms.", "Electrons between the atoms, as in an electride, count as an atom's unless the density has a maximum there.", "The values leave out spin–orbit coupling."], "values": {"mean_charges_e": {"Pt": -0.51, "Cu": 0.38, "Sn": 1.16}, "charges_of_unlike_sites_e": {"Pt1": -0.56, "Pt2": -0.49}, "mean_basin_volumes_Å3": {"Pt": 17.4, "Cu": 10.3, "Sn": 13.3}}, "structure": {"cell": {"a": 3.987, "b": 11.906, "c": 7.131}, "sites": [["Pt", "4k", 0, 0, 0.2429], ["Pt", "8n", 0, 0.3315, 0.2421], ["Cu", "2b", 0.5, 0, 0], ["Cu", "4i", 0, 0.166, 0], ["Cu", "4j", 0, 0.1753, 0.5], ["Sn", "2c", 0.5, 0, 0.5]], "relaxed_in": "r²SCAN", "starting_structure": "a guess, made by putting other elements into a known structure and scaling its cell"}, "ground_state": {"method": "r²SCAN", "program": "our DFT code", "energy_above_hull_meV_per_atom": 0, "magnetic_order": "none"}, "run_times": {"this_property": ["Our DFT code, r²SCAN single point with Bader charges (12 atoms, 540 k-points): 18 s on 16 vCPUs (Intel Xeon)."]}}